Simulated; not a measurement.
{"material": "Fm-3m CeO₂(110) on Pm-3m KTaO₃(110)", "family": "junctions of semiconductors and insulators", "design": {"substrate": "KTaO3", "film": "CeO2", "fit": 1}, "method": "One abrupt interface between two stoichiometric slabs in vacuum, at 0 K, with the film strained to the substrate. Indices are on the axes of each space group's standard setting. Each crystal was relaxed beforehand in r²SCAN+rVV10 in VASP. The learned potential PET-MAD ranked its faces and endings, and with D3 chose the arrangement, and but for magnetic metals and some other magnets set the film's thinning and inner displacements and each slab's far face, which DFT holds as they are. r²SCAN+rVV10 in our DFT code (PAW, 480 eV, dipole correction) relaxed up to 6 Å on each side of the interface, and the same atoms of each slab alone, for up to three pairs of endings. The values are those of the pair with the highest work of separation less the cost of its two cuts, which is the potential's less what the bare slabs gain in DFT. Band edges are those of the unstrained bulk crystals in HSE06, plus any spin–orbit shift from r²SCAN in VASP, lined up by the atoms' potentials in each slab's middle, and followed to the interface along any field there.", "check_against_measurements": {"summary": "The valence offsets were compared with published measurements on 103 pairs, whatever face was measured, and the conduction offsets on 40, many of them derived from measured gaps. They were 0.91 and 0.93 eV off (root mean square). Half of the valence offsets were within 0.38 eV, but 19 missed by over 1 eV, and the worst by 3.9 eV. Sorted afterwards, those with a face that is said to be made neutral by a partly filled plane, or with a warning of a field, did no better than predicting no change, and those with a gap of over 6 eV were about 1.2 eV off. The work and the dipole are unchecked. About a fifth of the library was added after this comparison: most of its magnets, ordered alloys and semimetals, every crystal of over 24 atoms, and those with Pr, Nd or a noble gas.", "properties": {"valence offset": {"bar": "missed, with a mean error in a change of 0.92 eV, against a bar of 0.35 and 1.76 for predicting no change", "least_change_taken_as_resolved": "0.95 eV"}, "conduction offset": {"bar": "missed, with a mean error in a change of 0.70 eV, against a bar of 0.35 and 1.42 for predicting no change", "least_change_taken_as_resolved": "0.95 eV"}}}, "warnings": ["Nothing tests how far the two crystals would react in time, or whether this interface could be grown. Other faces, endings or oxygen contents can give very different values."], "caution": "Some of these results are doubtful; see the notes after them.", "substrate": {"formula": "KTaO3", "space_group": "Pm-3m", "lattice_lengths_A": [3.982, 3.982, 3.982], "face": "(110)", "cells_in_the_ending": 1, "outer_planes_before_relaxing": "O, KTaO at 1.4 Å, O₂ at 2.8 Å (the cut goes through a plane of O₂, and leaves it partly filled, with O)", "on_the_relaxed_bare_face": "each element's outermost atom lies at a depth of 0.0 Å for O, 0.7 Å for K and 1.4 Å for Ta", "hse06_gap_eV": 3.43, "r2scan_rvv10_gap_without_spin_orbit_coupling_eV": 2.63, "spin_orbit_coupling_included": true, "bare_ionisation_energy_eV": 7.61, "bare_electron_affinity_eV": 4.18}, "film": {"formula": "CeO2", "space_group": "Fm-3m", "lattice_lengths_A": [5.422, 5.422, 5.422], "face": "(110)", "cells_in_the_ending": 1, "outer_planes_before_relaxing": "CeO₂, CeO₂ at 1.9 Å", "on_the_relaxed_bare_face": "each element's outermost atom lies at a depth of 0.0 Å for O and 0.1 Å for Ce", "note": "The lattice lengths are the unstrained crystal's, and the bare levels the strained film's.", "hse06_gap_eV": 3.48, "r2scan_rvv10_gap_without_spin_orbit_coupling_eV": 2.23, "spin_orbit_coupling_included": true, "bare_ionisation_energy_eV": 6.18, "bare_electron_affinity_eV": 2.7}, "fit": "1 cell of CeO₂(110) on 1 of KTaO₃(110), with [1-10] along [001], in 22.4 Å² and 65 atoms; the film is strained by +3.9% and +3.9% in the plane and −3.2% along its normal", "values": {"valence_offset_eV": 1.25, "conduction_offset_eV": 1.3, "work_of_separation_J_per_m2": 1.23, "shortest_distance_across_A": 2.4, "interface_dipole_eV": -0.18, "alignment": "staggered (type II), with the lower conduction edge in KTaO₃ and the higher valence edge in CeO₂"}, "standard_errors": {}, "definitions": {"valence_offset_eV": "The film's valence edge less the substrate's.", "conduction_offset_eV": "The film's conduction edge less the substrate's.", "work_of_separation_J_per_m2": "The energy to part the interface into two relaxed slabs, with the film still strained.", "shortest_distance_across_A": "The shortest distance between an atom of the substrate and one of the film.", "interface_dipole_eV": "How far joining raises the film's levels against the substrate's, from where a common vacuum level puts them."}, "search": ["the learned potential PET-MAD, with D3's dispersion, relaxed 32 placings, and has a work of separation of 1.35 J/m² for this one", "KTaO₃ ends, before relaxing and in one cell of its face, in O, KTaO at 1.4 Å, O₂ at 2.8 Å (the cut goes through a plane of O₂, and leaves it partly filled, with O)", "CeO₂ ends, before relaxing and in one cell of its face, in CeO₂, CeO₂ at 1.9 Å"], "other_endings": [], "bonding": "shortest distance across 2.40 Å (Ce–O, the film's atom first); contacts within 1.17 times their covalent radii and 0.7 Å of both atoms' shortest: Ce–O 4.5 per nm² at 2.40 Å, O–K 8.9 per nm² at 2.59–2.72 Å", "structure": {"cell_A": [[3.982, 0.0, 0.0], [0.0, 5.631, 0.0], [0.0, 0.0, 51.84]], "symbols": "O K Ta O O O K Ta O O O K Ta O O O K Ta O O O K Ta O O O K Ta O O O K Ta O O Ce O O Ce O O Ce O O Ce O O Ce O O Ce O O Ce O O Ce O O Ce O O Ce O O", "substrate_atoms": 35, "positions_from_the_learned_potential_A": [[1.99, 3.97, 6.7], [3.98, 5.55, 7.47], [1.98, 2.9, 8.14], [3.98, 2.58, 8.05], [1.99, 1.14, 9.25], [1.99, 4.09, 9.54], [3.98, 2.82, 10.88], [1.99, 0.05, 10.82], [3.98, 5.62, 10.86], [1.99, 4.22, 12.24], [1.99, 1.41, 12.24], [0.0, 0.0, 13.65], [1.99, 2.82, 13.65], [0.0, 2.82, 13.65], [1.99, 1.41, 15.05], [1.99, 4.22, 15.05], [0.0, 2.82, 16.46], [1.99, 0.0, 16.46], [0.0, 0.0, 16.46], [1.99, 4.22, 17.87], [1.99, 1.41, 17.87], [0.0, 0.0, 19.28], [1.99, 2.82, 19.28], [0.0, 2.82, 19.28], [1.99, 1.4, 20.74], [2.0, 4.19, 20.7], [3.97, 2.8, 22.04], [1.94, 0.01, 22.1], [0.01, 5.59, 22.06], [2.0, 4.11, 23.46], [2.02, 1.16, 23.66], [0.01, 5.45, 26.38], [1.95, 2.8, 24.74], [0.01, 2.57, 24.82], [2.02, 3.52, 26.45], [0.02, 0.09, 45.01], [2.01, 4.41, 45.14], [2.0, 1.38, 45.14], [2.0, 2.91, 43.51], [0.01, 1.51, 43.36], [0.02, 4.33, 43.36], [0.01, 0.11, 41.45], [2.0, 4.33, 41.5], [2.0, 1.5, 41.51], [2.0, 2.92, 39.67], [0.01, 1.51, 39.67], [0.01, 4.33, 39.67], [0.01, 0.11, 37.81], [2.0, 4.33, 37.81], [2.0, 1.51, 37.81], [2.0, 2.92, 35.96], [0.01, 1.51, 35.96], [0.01, 4.33, 35.96], [0.01, 0.11, 34.1], [2.0, 4.33, 34.1], [2.0, 1.51, 34.1], [2.0, 2.92, 32.3], [0.01, 1.52, 32.27], [0.01, 4.32, 32.27], [0.01, 0.09, 30.32], [2.01, 4.33, 30.44], [2.0, 1.5, 30.42], [2.06, 2.91, 28.71], [3.98, 1.53, 28.53], [0.01, 4.22, 28.68]], "relaxed_positions_A": [[1.99, 3.97, 6.7], [3.98, 5.55, 7.47], [1.98, 2.9, 8.14], [3.98, 2.58, 8.05], [1.99, 1.14, 9.25], [1.99, 4.09, 9.54], [3.98, 2.82, 10.88], [1.99, 0.05, 10.82], [3.98, 5.62, 10.86], [1.99, 4.22, 12.24], [1.99, 1.41, 12.24], [0.0, 0.0, 13.65], [1.99, 2.82, 13.65], [0.0, 2.82, 13.65], [1.99, 1.41, 15.05], [1.99, 4.22, 15.05], [0.0, 2.82, 16.46], [1.99, 0.0, 16.46], [0.0, 0.0, 16.46], [1.99, 4.22, 17.87], [1.99, 1.41, 17.87], [0.0, 0.0, 19.28], [1.99, 2.82, 19.28], [0.0, 2.82, 19.28], [1.99, 1.41, 20.72], [1.99, 4.19, 20.68], [3.98, 2.8, 22.04], [1.98, 0.01, 22.1], [0.0, 5.6, 22.04], [1.99, 4.12, 23.44], [2.0, 1.15, 23.64], [0.0, 5.45, 26.41], [1.98, 2.81, 24.73], [0.0, 2.58, 24.78], [2.0, 3.53, 26.42], [0.02, 0.09, 45.05], [2.01, 4.41, 45.18], [2.0, 1.37, 45.18], [2.01, 2.91, 43.55], [0.01, 1.5, 43.4], [0.02, 4.33, 43.4], [0.02, 0.1, 41.49], [2.01, 4.33, 41.55], [2.0, 1.5, 41.55], [2.0, 2.92, 39.71], [0.01, 1.51, 39.71], [0.01, 4.33, 39.71], [0.01, 0.11, 37.85], [2.0, 4.33, 37.85], [2.0, 1.51, 37.85], [2.0, 2.92, 36.0], [0.01, 1.51, 36.0], [0.01, 4.33, 36.0], [0.01, 0.11, 34.14], [2.0, 4.33, 34.14], [2.0, 1.51, 34.14], [2.0, 2.92, 32.33], [0.01, 1.52, 32.29], [0.01, 4.32, 32.3], [0.02, 0.09, 30.36], [2.0, 4.33, 30.46], [2.01, 1.5, 30.43], [1.99, 2.92, 28.74], [4.01, 1.54, 28.52], [0.01, 4.22, 28.69]], "largest_force_eV_per_A": 0.042}, "notes_on_the_results": {"warnings": ["KTaO₃'s bare levels, and so the dipole, are those of its partly filled plane, and may be far from a real surface's. So may the line-up, where the crystals hardly bond.", "The joined cell has rearranged, moving an atom of K in KTaO₃ by 1.5 Å, and another search could end elsewhere.", "The crystals have begun to react or mix, and the values include that. These atoms have lost at least half of their shortest bonds to their own crystal, and are bonded to the other: 1 K of KTaO₃ (from O to O)."]}, "run_times": ["structure search with the learned potential PET-MAD and D3 (65 atoms): 195 s on 16 vCPUs (AMD EPYC).", "r²SCAN+rVV10 potentials and edges of a bulk crystal in our DFT code (5 atoms): 4 s on 16 vCPUs (AMD EPYC).", "HSE06 band edges of a bulk crystal in our DFT code (5 atoms): 6 s on 16 vCPUs (AMD EPYC).", "r²SCAN+rVV10 potentials and edges of a bulk crystal in our DFT code (3 atoms): 14 s on 16 vCPUs (AMD EPYC).", "HSE06 band edges of a bulk crystal in our DFT code (3 atoms): 74 s on 16 vCPUs (AMD EPYC).", "r²SCAN+rVV10 relaxation of a slab in our DFT code, 2 runs (30 to 65 atoms): 396 to 3,427 s each on 16 vCPUs (Intel Xeon).", "r²SCAN+rVV10 single point of a slab in our DFT code, 2 runs (30 to 65 atoms): 120 to 869 s each on 16 vCPUs (Intel Xeon).", "r²SCAN+rVV10 relaxation of a slab in our DFT code (35 atoms): 117 s on 16 vCPUs (Intel Xeon).", "r²SCAN+rVV10 single point of a slab in our DFT code (35 atoms): 27 s on 16 vCPUs (Intel Xeon)."]}